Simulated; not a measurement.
{"property": "segregation of a dopant, solute or vacancy to a planar fault", "host": "Si", "host_structure": "diamond-cubic", "fault": "extrinsic stacking fault on (1 1 1)", "guest": "interstitial He, neutral", "series": ["Interstitials at the extrinsic stacking fault on (1 1 1) in diamond-cubic Si"], "definition": "A segregation energy is that of the cell with the guest at a site, less that with it at the reference, 15.3 Å from the fault's middle. A negative one means that the fault binds the guest. The record is for this charge alone, which needn't be the stable one.", "method": "r²SCAN in VASP 6.6.1, with plane waves and PAW, in a fixed periodic cell of 240 sites, in which the faults lie 31 Å apart and the guest 13.3 Å from its images. The learned potential PET-MAD, which knows no charge, relaxed 17 starts, in the empty spheres and bonds near the fault and far from it. r²SCAN relaxed every atom from 7 starts, among them the potential's lowest forms, shaken and without symmetry. It took the PAW files Si and He, and our own optimiser moved the atoms. Any Bader charges are critic2's, on VASP's grid, and any moments are within the PAW spheres. The plane waves had a cutoff of 520 eV, with Gaussian smearing of 0.01 eV, and energies are taken to zero width. The k-mesh was 2×2×1, shifted off Γ. Each final structure was run with and without spin, unless it had closed shells and a gap of over 0.4 eV, and the lower state kept. HSE06 and PBEsol repeated the main sites as single points on r²SCAN's structures, at 520 and 520 eV. The structures were scaled by 0.999 for PBEsol, which brings the pure host to that functional's own volume. HSE06 began from r²SCAN's spin, at the one k-point (¼, ¼, ¼) and with a coarser grid for the orbitals, and its energies add r²SCAN's change from those to its own mesh and grid. There is no spin–orbit coupling, and no vibration or temperature. Neighbours are listed out to 2.87 Å, or to 1.22 times the nearest one's distance if that is more. The clean fault's and the perfect crystal's values are from smaller cells, with their own meshes and cutoffs.", "known_errors": "No segregation energy has been checked against a measurement. Wider or longer cells moved ten guests' energies by 0.003 eV (3%) on average, and at most by 0.019. A search with about three times the starts, and harder shakes, changed one of 32 cases drawn at random by over 0.01 eV: an interstitial H, by 0.08. None of those guests had a lone pair. Any checks and tests that are quoted were made in another program, our DFT code, on like cells. On 33 cases in semiconductors, the two programs' segregation energies differed on average by 0.005 eV (2%) in r²SCAN and 0.004 (2%) in HSE06, and at most by 0.04 of 1.5 eV.", "segregation_energy_on_the_lowest_site_found_in_or_beside_the_fault_eV": {"r2SCAN": -0.345, "HSE06": -0.318, "PBEsol": -0.298}, "sites": [{"height_ang": 0.39, "segregation_energy_eV": {"r2SCAN": 0.018, "PBEsol": 0.022}, "r2SCAN": {"neighbours_ang": "4 Si at 2.403, 6 Si at 2.732", "bader_charge_e": -0.1, "gap_on_a_mesh_that_misses_the_band_edges_eV": 0.96}}, {"height_ang": 3.15, "segregation_energy_eV": {"r2SCAN": -0.345, "PBEsol": -0.298}, "r2SCAN": {"neighbours_ang": "2 Si at 2.552, 4 Si at 2.557, 4 Si at 2.967, 2 Si at 2.972", "bader_charge_e": -0.1, "gap_on_a_mesh_that_misses_the_band_edges_eV": 0.96}}, {"height_ang": 15.33, "role": "the reference", "stands_at_eV": 0.0, "r2SCAN": {"neighbours_ang": "4 Si at 2.402, 6 Si at 2.733", "bader_charge_e": -0.1, "gap_on_a_mesh_that_misses_the_band_edges_eV": 0.96}}], "relaxation_volume_at_the_reference_from_the_cell's_pressure_r2SCAN_ang3": 4.2, "clean_fault_r2SCAN": {"energy_mJ_per_m2": 42.3, "expansion_along_the_normal_ang": 0.036, "volume_for_each_site_ang3": 20.15}, "perfect_crystal_r2SCAN": {"space_group": "Fd-3m (227)", "unstrained_cell_to_which_the_indices_refer": {"a_ang": 5.44, "b_ang": 5.44, "c_ang": 5.44, "alpha": 90.0, "beta": 90.0, "gamma": 90.0}, "bulk_modulus_at_fixed_shape_and_sites_GPa": 98, "unstrained_gap_on_its_own_denser_mesh_eV": 0.78}, "structures_r2SCAN": {"about": "The atoms are those nearest the guest, in Å from it, with z along the fault's normal.", "cell_ang": [[11.54, -6.663, 0.0], [0.0, 13.325, 0.0], [0.0, 0.0, 31.444]], "at_a_height_of_3.15_ang": ["He 0.000 0.000 0.000", "Si -1.953 -1.127 1.192", "Si -1.954 -1.126 -1.196", "Si 1.959 -1.127 1.192", "Si 0.003 2.262 1.192", "Si 1.959 -1.127 -1.196", "Si 0.003 2.261 -1.195", "Si 0.003 -2.219 1.967", "Si -1.921 1.113 1.967", "Si -1.921 1.113 -1.970", "Si 0.003 -2.219 -1.971", "Si 1.927 1.113 1.967", "Si 1.927 1.114 -1.970"], "at_the_reference": ["He 0.000 0.000 0.000", "Si 0.000 0.000 2.402", "Si -1.962 1.130 -0.802", "Si 1.961 1.131 -0.802", "Si -0.001 -2.266 -0.802", "Si -1.933 1.115 1.577", "Si -0.001 2.229 -1.579", "Si -0.001 -2.231 1.576", "Si 1.932 1.115 1.577", "Si 1.931 -1.116 -1.580", "Si -1.933 -1.117 -1.580"]}, "run_times": ["r²SCAN relaxation of the perfect crystal, in VASP (2 atoms): 40 s on 16 vCPUs (AMD EPYC).", "r²SCAN relaxation of a fault, with single points of it and of the perfect crystal, in VASP (20 atoms): 206 s on 32 vCPUs (AMD EPYC).", "a search of a guest's sites and forms on the learned potential PET-MAD (240 atoms): 164 s on 16 vCPUs (AMD EPYC).", "r²SCAN runs of the wide cell without a guest, in VASP, 2 runs (240 atoms): 1,319 to 2,368 s each on 32 vCPUs (AMD EPYC).", "r²SCAN relaxation and single point of a guest at one site, in VASP, 7 runs (241 atoms): 3,401 to 13,012 s each on 32 vCPUs (AMD EPYC).", "HSE06 single points on r²SCAN's structures, in VASP, 3 runs (241 atoms): 3,617 to 4,314 s each on 32 vCPUs (AMD EPYC, Intel Xeon).", "PBEsol search for the perfect crystal's volume, in VASP (2 atoms): 10 s on 16 vCPUs (Intel Xeon).", "PBEsol single points on r²SCAN's structures, in VASP, 3 runs (241 atoms): 451 to 652 s each on 32 vCPUs (AMD EPYC, Intel Xeon)."]}